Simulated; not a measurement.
{"reaction": "CoCp(CO) + SiH3NHSiH3 → CoH(N(SiH3)2)Cp(CO)", "site": "SiH3NHSiH3 stands for an imide bridge. The surface is silicon nitride.", "fragment": "CoCp(CO) is a fragment of the precursor CoCp(CO)2, and the cost of making it is left out.", "what": "Oxidative addition. It breaks H–N, and makes Co–H and Co–N.", "abbreviations": {"Cp": "cyclopentadienyl, C5H5"}, "about": "In area-selective deposition, unwanted growth often starts at a few sites or flaws of the surface that should stay bare. This is one first reaction at such a site, of a precursor, a fragment of one, an inhibitor, a co-reactant or a by-product. The second reactant is a small molecule that stands for one site of a surface, and its other groups only cap the bonds that would go on into the solid. It's free in the gas, so it lacks the solid's stiffness, crowding and neighbouring sites, and a cap that bends round and binds can set a value or a trend. Each molecule is taken as a monomer, though some dimerise, as many of Al's do. The entropies and rates are those of two free molecules, so they don't give a chance of sticking to a surface. The reaction was listed by rule, so the same pair may react faster in another way, and its molecules may never have been made. A complex may be held by a cap, and needn't be the lowest. Formulas show which atoms were joined at the start, and no multiple bonds.", "method": {"program": "PySCF 2.15.1, in Gaussian basis sets with density fitting. Elements beyond Kr have scalar-relativistic core potentials, and lighter ones no relativity.", "search": "The learned potential OrbMol-v2 searched each molecule's shapes, conformers and spins. It sought the path from random guesses with the bonds half made, and by drawing the free molecules together, and followed each saddle down on both sides. Isomers of one complex are taken to interconvert freely.", "structures": "The lowest few forms of each molecule and the lowest path's saddles were relaxed in ωB97X-D3(BJ), in def2-TZVP with def2-SVP on C and H. So were that path's intermediates, and the reactants' complex and the deepest one where the potential binds them by over 34 kJ/mol, in one whole spin. That functional also gave the harmonic vibrations (by finite differences), the dipoles, the Mayer bond orders and the Hirshfeld charges, whose free atoms are spherical, spin-restricted Hartree–Fock ones.", "energies": "Single points on those structures in def2-TZVPD, with no counterpoise correction. ωB97M-V is the main method, and each molecule has the spin that is lowest in it. Open shells are unrestricted, and so is a singlet saddle, pair's complex or molecule with a partly filled d shell, where ωB97X-D3(BJ) finds that lower. Those states were tested for stability only in that functional, from which the others start. The d⁰ molecules of Cr, Ru and Os were tested too, unless a doubt says otherwise, but are taken as open shells only where all four functionals prefer that by 8 kJ/mol or more, since exact exchange favours it. Other singlet molecules are restricted and untested. r²SCAN has no exact exchange, and usually puts barriers too low. Spin–orbit coupling is left out, but for the levels of free O, OH and halogen atoms, which are from separate first-order PBE0 runs in our DFT code.", "thermal_terms": "Ideal gases at 1 bar, of rigid rotors with unscaled harmonic vibrations, each in one conformer. The entropy of modes under about 100 cm⁻¹ is damped by Grimme's formula. All the methods share these terms.", "rates": "Transition-state theory from the free reactants over each saddle, with Eckart's tunnelling. That is in series with their meeting, as hard spheres 5 Å across, and with the products' parting, by detailed balance with such a meeting (or for a single product, with its falling apart at kT/h). They're forward rates, in the limit of high pressure, with any complex in a steady state. An error of 10 kJ/mol changes one eightfold at 300 °C. The shared entropies' error can be tenfold too, and isn't in the spread."}, "known_errors": ["Against measurements on small molecules, ωB97M-V missed three of our five marks. Its reaction enthalpies are off by 7 kJ/mol on average (8%) in 27 cases with no transition metal, which passed, and by 20 (24%) in 14 with one, which missed. Its 16 rates of abstraction are off threefold on average, which passed. Its 12 other rates are off twentyfold, and their changes between like cases by 106%, which missed. The worst are its only two of transition metals: Ti(NMe2)4 with NH3 is ten million times too slow, for no known reason, and Fe(CO)4 with H2, which changes spin, 20,000 times too fast. Its 20 activation energies are off by 7 kJ/mol (42%), which missed. In that order CCSD(T), which lacks that Ti case, is off by 6%, 16%, elevenfold, eightfold and 21%. Four more cases have no calculated rate. Nearly all the rates are of silanes and germanes, and none is of Mo, W, Ru, Rh or Ir, nor of an exchange between centres, a silylation, an addition to an oxo or a transfer of O.", "In 47 random cases with a rate, most of them small, a separate search from other random starts gave one over ten times higher in 1 (2%), by 300,000 times, and over ten times lower in 2.", "DFT refines only the potential's lowest saddle for a stage, unless that fails. ", "No site's model was checked against a measurement on a surface. So a small difference between two sites may be chance."], "molecules": {"CoCp(CO)": {"spin": "triplet", "charges_e": ["Co +0.15"], "dipole_D": 1.0, "symmetry_number": 1}, "SiH3NHSiH3": {"spin": "singlet", "reacting_bonds": ["H–N 1.01 Å, order 0.91"], "dipole_D": 0.92, "symmetry_number": 2}, "CoH(N(SiH3)2)Cp(CO)": {"spin": "singlet", "reacting_bonds": ["Co–H 1.45 Å, order 0.83", "Co–N 1.92 Å, order 0.74"], "charges_e": ["Co +0.12"], "dipole_D": 4.9, "symmetry_number": 1}}, "the_parted_bond_in_the_product": "H–N 2.37 Å, order 0.00", "reaction_enthalpy_at_298_K_kJ_mol": {"ωB97M-V": 25.8, "PW6B95-D3(BJ)": 34.9, "PBE0-D3(BJ)": 33.3, "r²SCAN-D4": -20.8, "range": "55.7 kJ/mol, 194% of their mean size", "signs": "differ"}, "of_which_zero_point_kJ_mol": 3.8, "reaction_entropy_at_298_K_J_mol_K": -198.5, "ωB97M-V_reaction_free_energy_at_1_bar_kJ_mol": {"100 °C": 100.0, "200 °C": 119.9, "300 °C": 139.7, "400 °C": 159.3}, "paths": [{"whole_spin": "singlet", "tries": 264, "path": "The lowest found. A lower one may exist.", "stages": [{"saddle_between": "the reactants' complex and the product, by descents on the potential, whose saddle is like this one", "imaginary_mode_cm-1": "1086i", "enthalpy_over_the_free_reactants_at_298_K_kJ_mol": {"ωB97M-V": 79.6, "PW6B95-D3(BJ)": 82.7, "PBE0-D3(BJ)": 77.9, "r²SCAN-D4": 22.5, "range": "60.2 kJ/mol, 92% of their mean size", "signs": "agree"}, "of_which_zero_point_kJ_mol": 0.0, "entropy_at_298_K_J_mol_K": -210.0, "parting": ["H–N 1.51 Å, order 0.20"], "forming": ["Co–H 1.46 Å, order 0.66", "Co–N 1.95 Å, order 0.60"], "charge_on_the_first_reactants_atoms_e": 0.22, "structure_Å": "Co 0.00 0.00 0.00; C -0.02 -1.10 1.74; H 0.56 -0.86 2.63; C -1.38 -0.68 1.48; H -1.98 -0.04 2.13; C -1.75 -1.19 0.23; H -2.68 -1.00 -0.29; C -0.64 -1.96 -0.29; H -0.63 -2.49 -1.24; C 0.40 -1.95 0.67; H 1.37 -2.44 0.58; C 0.90 1.34 0.72; O 1.54 2.11 1.26; Si -0.65 -0.23 -3.10; H -0.78 0.59 -4.33; H 0.45 -1.22 -3.28; H -1.91 -1.03 -2.96; N -0.32 0.78 -1.76; H 0.92 0.21 -1.11; Si -1.01 2.34 -1.55; H -0.02 3.28 -0.96; H -1.43 2.88 -2.87; H -2.20 2.34 -0.65"}]}, {"whole_spin": "triplet", "tries": 264, "path": "The lowest found. A lower one may exist.", "stages": [{"saddle_between": "the reactants' complex and the product, by descents on the potential, whose saddle is like this one", "imaginary_mode_cm-1": "795i", "enthalpy_over_the_free_reactants_at_298_K_kJ_mol": {"ωB97M-V": 121.6, "PW6B95-D3(BJ)": 123.5, "PBE0-D3(BJ)": 120.6, "r²SCAN-D4": 94.3, "range": "29.2 kJ/mol, 25% of their mean size", "signs": "agree"}, "of_which_zero_point_kJ_mol": -10.0, "entropy_at_298_K_J_mol_K": -172.6, "parting": ["H–N 1.71 Å, order 0.15"], "forming": ["Co–H 1.47 Å, order 0.69", "Co–N 1.93 Å, order 0.71"], "charge_on_the_first_reactants_atoms_e": 0.24, "spin_on_them": 2.02, "structure_Å": "Co 0.00 0.00 0.00; C -0.78 -0.71 1.95; H -0.78 -0.08 2.84; C -1.83 -0.79 0.98; H -2.77 -0.25 1.02; C -1.46 -1.78 0.02; H -2.06 -2.08 -0.84; C -0.17 -2.24 0.34; H 0.41 -2.97 -0.23; C 0.26 -1.58 1.54; H 1.20 -1.75 2.06; C 0.93 1.46 0.93; O 1.31 2.27 1.62; Si -0.64 -0.63 -3.01; H -0.28 -0.22 -4.40; H -0.26 -2.06 -2.84; H -2.13 -0.56 -2.89; N 0.14 0.40 -1.88; H -0.83 1.04 -0.62; Si 1.11 1.75 -2.29; H 2.48 1.66 -1.70; H 1.26 1.87 -3.77; H 0.52 3.02 -1.76"}], "lowest_complexes_found": [{"what": "the reactants' complex", "enthalpy_over_the_free_reactants_at_298_K_kJ_mol": {"ωB97M-V": -40.9, "PW6B95-D3(BJ)": -40.8, "PBE0-D3(BJ)": -41.5, "r²SCAN-D4": -46.7, "range": "5.9 kJ/mol, 14% of their mean size", "signs": "agree"}, "entropy_at_298_K_J_mol_K": -168.0, "parting": ["H–N 1.01 Å, order 0.90"], "forming": ["Co–H 2.71 Å, order 0.02", "Co–N 2.38 Å, order 0.17"], "other_bonds_between_the_two": ["Co–Si 2.60 Å, order 0.23", "Co–H 1.95 Å, order 0.17"], "charge_on_the_first_reactants_atoms_e": -0.13, "spin_on_them": 1.9}]}], "rates": {"whole_spin": "singlet", "°C": [100, 200, 300, 400], "log10_rate_constant_cm3_per_molecule_and_s": {"ωB97M-V": [-28.1, -25.7, -24.0, -22.8], "PW6B95-D3(BJ)": [-28.6, -26.0, -24.3, -23.1], "PBE0-D3(BJ)": [-27.9, -25.5, -23.9, -22.7], "r²SCAN-D4": [-20.2, -19.4, -18.8, -18.4], "range": [8.4, 6.6, 5.5, 4.7]}, "ωB97M-V_log10_chance_per_collision": [-18.6, -16.2, -14.6, -13.5], "ωB97M-V_limited_at_300_°C_by": "a saddle", "ωB97M-V_tunnelling_factor_at_the_highest_saddle": [2.3, 1.6, 1.4, 1.3]}, "doubts": ["Some of these results are doubtful; see the notes after them."], "notes_on_the_results": {"doubts": ["The rate is the singlet path's, which the reactants in their lowest spins can reach only by a change of spin. That crossing wasn't calculated, and can make it far slower.", "The triplet path, which the reactants enter with no crossing, gives a log10 rate constant of -26.1 at 300 °C in ωB97M-V, which is what would remain if they never crossed on the way in."]}, "run_times": ["search over shapes, conformers and spins, with the learned potential OrbMol-v2, 3 runs (10 to 23 atoms): 15 to 121 s each on 4 vCPUs (AMD EPYC, Intel Xeon).", "ωB97X-D3(BJ) relaxations and vibrations, and single points in four functionals, in PySCF (13 atoms): 1,400 s on 8 vCPUs (AMD EPYC).", "ωB97X-D3(BJ) relaxations and vibrations, and single points in four functionals, in PySCF (10 atoms): 154 s on 4 vCPUs (Intel Xeon).", "ωB97X-D3(BJ) relaxations and vibrations, and single points in four functionals, in PySCF (23 atoms): 4,805 s on 16 vCPUs (AMD EPYC).", "search for a reaction's path, with the learned potential OrbMol-v2, 6 runs (23 atoms): 856 to 1,412 s each on 16 vCPUs (AMD EPYC).", "ωB97X-D3(BJ) saddle search and vibrations, and single points in four functionals, in PySCF, 2 runs (23 atoms): 2,017 to 4,548 s each on 16 vCPUs (AMD EPYC, Intel Xeon).", "ωB97X-D3(BJ) relaxation of a complex, its vibrations, and single points in four functionals, in PySCF (23 atoms): 5,202 s on 16 vCPUs (AMD EPYC)."]}